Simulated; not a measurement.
{"title": "Ordered monolayers of R–PO(OH)₂ (R = undecyl) on bare Ag(111)", "method": "Plane-wave PAW DFT in VASP 6.6.1, at 0 K with no vibrations. rev-vdW-DF2 relaxed the structures, and r²SCAN+rVV10, optB88-vdW and BEEF-vdW are single points on those. The three vdW-DFs use VASP's recommended PAW datasets at 500 eV, and r²SCAN+rVV10 harder ones at 600 eV. The single points have real-space projectors, a dipole correction and on a metal a finer mesh of k-points than the relaxations. Smearing is Gaussian, of 0.15 eV on a metal and otherwise 0.03, and energies are extrapolated to none. At each density, rigid molecules with extended chains were packed from random starts, the learned potential PET-MAD-S with D3 relaxed and varied the best of those, and DFT relaxed the lowest few. The free molecule is the lowest of up to four conformers, with its chain extended. A second search on the potential began from the lowest arrangements of the heads and their protons that it had found with ethyl tails.", "known_errors": "This kind of calculation missed our marks against measured monolayers, each of which was compared at its measured density, or else at the one with the lowest energy per molecule. For 33 layers the change of work function was off by 0.5 to 0.6 eV (69 to 87%, by the functional), mostly too negative, which is about as poor as guessing one value. Only 8 of those were measured from a clean face, and there rev-vdW-DF2 was off by 0.4 eV (56%). The tilts of 22 were off by 23° (109%), mostly too large. The thicknesses of 13 were off by 18%, and the densities of 18 by 19%, both mostly too small. The energies are unchecked. A second, harder search of 55 random layers found a packing over 0.1 eV lower for 3 of them, by up to 0.3 eV (16%). It moved their changes of work function, which depend strongly on the packing, by about 0.14 eV (12%) on average, and by up to 1.6 eV. Finer k-points moved 16 layers' energies by at most 0.02 eV (0.3% on average). The layer is a perfect crystal with at most three molecules in its cell, on a flat face. So small a cell can space the heads unevenly, which overstates a layer's crowding. A real layer has disordered chains, domains and pinholes, and may rebuild the face, as thiolates do on Cu, Ag and Au by binding adatoms. The search started from the stated form of the head, with acidic protons free to move, so another form may be lower. No barrier to forming the layer, or to its falling apart, was calculated. The energies leave out the entropy that a gas loses on binding, and any solvent, so they don't by themselves say which density forms. ", "face": {"name": "bare Ag(111)", "made": "The slab was cut from the bulk crystal, with 4 atomic layers. The lowest 2 are held at the bulk's places. It keeps the lattice constants of r²SCAN+rVV10, and was relaxed again in each layer's own cell."}, "molecule": {"formula": "C₁₁H₂₅O₃P", "smiles": "OP(=O)(O)CCCCCCCCCCC", "R": "undecyl"}, "equation": "R–PO(OH)₂ → RPO₃H* + ½ H₂", "notation": "* marks what is on the face, and a negative energy is downhill from the clean face and the gas. A tilt is from the face's normal, and the thickness runs from the clean face's highest atom to each molecule's highest, both other than H, and is averaged over the cell's molecules. The change of work function is that of the vacuum level over the face, against that under the slab.", "layers": [{"molecules_per_nm²": 4.63, "area_per_molecule_Å²": 21.6, "molecules_in_the_cell": 1, "k_points": "10×10", "energy_of_the_equation_per_molecule_eV": {"rev-vdW-DF2": -1.88, "r²SCAN+rVV10": -2.21, "optB88-vdW": -2.43, "BEEF-vdW": -1.25}, "energy_per_area_in_rev-vdW-DF2_eV_per_nm²": -8.7, "change_of_work_function_eV": {"rev-vdW-DF2": -0.72, "r²SCAN+rVV10": -0.66, "optB88-vdW": -0.72, "BEEF-vdW": -0.5}, "work_function_of_the_clean_slab_eV": {"rev-vdW-DF2": 4.77, "r²SCAN+rVV10": 4.53, "optB88-vdW": 4.8, "BEEF-vdW": 4.65}, "tilt_of_each_tail_degrees": [38], "thickness_Å": 14.5, "gauche_bonds_within_the_cell's_tails": 0, "each_molecule's_bonds_to_the_face_Å": ["O–Ag 2.26, O–Ag 2.40, O–Ag 2.54"], "packings_relaxed_with_the_potential": 226, "DFT's_other_packings_above_it_eV_per_molecule": [0.04, 0.04, 0.05]}, {"molecules_per_nm²": 3.97, "area_per_molecule_Å²": 25.2, "molecules_in_the_cell": 2, "k_points": "4×9", "energy_of_the_equation_per_molecule_eV": {"rev-vdW-DF2": -1.95, "r²SCAN+rVV10": -2.24, "optB88-vdW": -2.47, "BEEF-vdW": -1.46}, "energy_per_area_in_rev-vdW-DF2_eV_per_nm²": -7.8, "change_of_work_function_eV": {"rev-vdW-DF2": -0.5, "r²SCAN+rVV10": -0.45, "optB88-vdW": -0.47, "BEEF-vdW": -0.3}, "work_function_of_the_clean_slab_eV": {"rev-vdW-DF2": 4.8, "r²SCAN+rVV10": 4.55, "optB88-vdW": 4.81, "BEEF-vdW": 4.67}, "tilt_of_each_tail_degrees": [43, 45], "thickness_Å": 13.4, "gauche_bonds_within_the_cell's_tails": 0, "each_molecule's_bonds_to_the_face_Å": ["O–Ag 2.32, O–Ag 2.37", "O–Ag 2.32, O–Ag 2.39, O–Ag 2.43, O–Ag 2.43"], "packings_relaxed_with_the_potential": 240, "DFT's_other_packings_above_it_eV_per_molecule": [0.03, 0.05, 0.12, 0.18]}, {"molecules_per_nm²": 3.47, "area_per_molecule_Å²": 28.8, "molecules_in_the_cell": 1, "k_points": "7×8", "energy_of_the_equation_per_molecule_eV": {"rev-vdW-DF2": -1.89, "r²SCAN+rVV10": -2.17, "optB88-vdW": -2.39, "BEEF-vdW": -1.4}, "energy_per_area_in_rev-vdW-DF2_eV_per_nm²": -6.6, "change_of_work_function_eV": {"rev-vdW-DF2": -0.52, "r²SCAN+rVV10": -0.48, "optB88-vdW": -0.5, "BEEF-vdW": -0.33}, "work_function_of_the_clean_slab_eV": {"rev-vdW-DF2": 4.81, "r²SCAN+rVV10": 4.56, "optB88-vdW": 4.82, "BEEF-vdW": 4.68}, "tilt_of_each_tail_degrees": [52], "thickness_Å": 12.1, "gauche_bonds_within_the_cell's_tails": 0, "each_molecule's_bonds_to_the_face_Å": ["O–Ag 2.34, O–Ag 2.34, O–Ag 2.52"], "packings_relaxed_with_the_potential": 236, "DFT's_other_packings_above_it_eV_per_molecule": [0.0, 0.01, 0.12, 0.15]}], "between_the_densities": {"molecules_per_nm²_with_the_lowest_energy_per_molecule": {"rev-vdW-DF2": 3.97, "r²SCAN+rVV10": 3.97, "optB88-vdW": 3.97, "BEEF-vdW": 3.97}, "one_density_is_within_0.05_eV_of_the_lowest_in_every_method": true, "energy_of_each_added_molecule_eV": {"from 3.47 to 3.97 per nm²": {"rev-vdW-DF2": -2.4, "r²SCAN+rVV10": -2.8, "optB88-vdW": -3.0, "BEEF-vdW": -1.8}, "from 3.97 to 4.63 per nm²": {"rev-vdW-DF2": -1.5, "r²SCAN+rVV10": -2.0, "optB88-vdW": -2.2, "BEEF-vdW": 0.0}}, "note": "An added molecule's energy is a small difference between two layers, which magnifies their errors several times."}, "structure_of_one_layer": {"molecules_per_nm²": 4.63, "cell_Å": [[-4.324, 2.496, 0.0], [0.0, -4.993, 0.0], [0.0, 0.0, 42.0]], "atoms_Å": ["Ag -1.44 -0.83 1.00 held", "Ag 0.00 -1.66 3.35 held", "Ag -2.89 0.00 5.73", "Ag -1.49 -0.82 8.00", "Ag -2.88 1.66 1.00 held", "Ag -1.44 0.83 3.35 held", "Ag 0.01 0.01 5.72", "Ag -2.88 1.68 8.13", "Ag 0.00 -3.33 1.00 held", "Ag -2.88 -1.66 3.35 held", "Ag -1.45 -2.52 5.74", "Ag -0.00 -3.30 8.09", "O 0.50 1.45 10.42", "P -0.40 0.30 10.86", "O -0.33 -0.93 9.94", "O -1.92 0.82 10.89", "C -0.01 -0.19 12.55", "C -0.99 -1.21 13.14", "C -0.55 -1.72 14.51", "C -1.54 -2.68 15.16", "C -1.06 -3.20 16.52", "C -2.04 -4.16 17.19", "C -1.56 -4.68 18.54", "C -2.55 -5.63 19.21", "C -2.08 -6.14 20.58", "C -3.08 -7.08 21.25", "C -2.64 -7.56 22.63", "H -2.63 0.10 10.78", "H 0.03 0.72 13.17", "H 1.02 -0.61 12.51", "H -1.99 -0.74 13.22", "H -1.10 -2.06 12.44", "H 0.44 -2.22 14.41", "H -0.37 -0.85 15.18", "H -1.73 -3.53 14.49", "H -2.52 -2.17 15.28", "H -0.08 -3.70 16.40", "H -0.88 -2.34 17.20", "H -2.23 -5.02 16.51", "H -3.02 -3.66 17.31", "H -1.37 -3.82 19.21", "H -0.59 -5.18 18.42", "H -2.73 -6.50 18.55", "H -3.52 -5.13 19.33", "H -1.11 -6.65 20.48", "H -1.90 -5.27 21.25", "H -4.06 -6.57 21.33", "H -3.26 -7.95 20.58", "H -2.50 -6.71 23.32", "H -1.67 -8.10 22.57", "H -3.37 -8.25 23.07"]}, "run_times": ["rev-vdW-DF2 relaxation of a molecule in VASP, with the learned potential PET-MAD-S choosing the steps, 4 runs (40 atoms): 436 to 760 s each on 32 vCPUs (AMD EPYC).", "single points of a molecule in VASP, in rev-vdW-DF2, optB88-vdW, BEEF-vdW (40 atoms): 299 s on 32 vCPUs (Intel Xeon).", "single points of a molecule in VASP, in r²SCAN+rVV10 (40 atoms): 511 s on 32 vCPUs (AMD EPYC).", "rev-vdW-DF2 relaxation of a molecule in VASP, with the learned potential PET-MAD-S choosing the steps (2 atoms): 160 s on 8 vCPUs (AMD EPYC).", "single points of a molecule in VASP, in rev-vdW-DF2, optB88-vdW, BEEF-vdW (2 atoms): 206 s on 8 vCPUs (AMD EPYC).", "single points of a molecule in VASP, in r²SCAN+rVV10 (2 atoms): 183 s on 8 vCPUs (AMD EPYC).", "search over packings with the learned potential PET-MAD-S and D3, 12 runs (24 to 55 atoms): 135 to 549 s each on 16 vCPUs (AMD EPYC, Intel Xeon).", "rev-vdW-DF2 relaxation in VASP, with the learned potential PET-MAD-S choosing the steps, 14 runs (51 to 106 atoms): 823 to 4,054 s each on 32 vCPUs (AMD EPYC, Intel Xeon).", "rev-vdW-DF2 relaxation in VASP, with the learned potential PET-MAD-S choosing the steps, 6 runs (12 to 28 atoms): 297 to 914 s each on 16 vCPUs (AMD EPYC, Intel Xeon).", "single points in VASP, in rev-vdW-DF2, optB88-vdW, BEEF-vdW, 3 runs (51 to 106 atoms): 1,068 to 3,534 s each on 32 vCPUs (AMD EPYC).", "single points in VASP, in r²SCAN+rVV10, 6 runs (12 to 106 atoms): 882 to 5,161 s each on 32 vCPUs (AMD EPYC, Intel Xeon).", "single points in VASP, in rev-vdW-DF2, with spin, 3 runs (51 to 106 atoms): 418 to 1,007 s each on 32 vCPUs (AMD EPYC, Intel Xeon).", "single points in VASP, in rev-vdW-DF2, optB88-vdW, BEEF-vdW, 3 runs (12 to 28 atoms): 939 to 2,211 s each on 16 vCPUs (AMD EPYC).", "search over packings with the learned potential PET-MAD-S and D3, 6 runs (52 to 106 atoms): 248 to 1,049 s each on 32 vCPUs (AMD EPYC, Intel Xeon)."]}